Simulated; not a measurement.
{"formula": "KBe2H5", "space_group": "C2", "property": "effective masses", "method": {"name": "r²SCAN without spin–orbit coupling or phonons, as the bare bands' conductivity masses, averaged over each edge's carriers at 300 K", "program": "The DFT code and BoltzTraP2 26.3.1", "known_error": "In our tests against HSE06 with spin–orbit coupling, r²SCAN's mean masses were 8% off for the electrons of 12 semiconductors and 13% off for the holes of nine, which were mostly too light."}, "notes": ["A carrier's mass is the harmonic mean over directions.", "The distance to the next band is the least at one k-point, among the states within 0.1 eV of the edge.", "Coordinates of k are in the reciprocal axes of the conventional cell.", "The remaining notes are on the crystal's structure and ground state.", "The gap in r²SCAN is typically 20 to 30% too narrow, by our tests."], "structure": {"cell": {"a": 7.417, "b": 4.142, "c": 5.722, "beta": 92.88}, "sites": [["K", "2a", 0, 0, 0], ["Be", "4c", 0.1663, 0.5838, 0.5781], ["H", "2b", 0, 0.7473, 0.5], ["H", "4c", 0.1629, 0.4816, 0.8104], ["H", "4c", 0.2002, 0.3414, 0.406]], "relaxed_in": "r²SCAN", "starting_structure": "a guess, made by putting other elements into another crystal's structure, and relaxing or resizing it with learned potentials"}, "values": {"electron_mass_mₑ": 0.74, "electron_masses_by_direction_mₑ": {"along a": 0.42, "along b": 0.73, "normal to the ab plane": 3.1}, "electron_density_of_states_mass_mₑ": 2.1, "effective_density_of_conduction_states_at_300_K_per_cm3": 7.5e+19, "conduction_bottom_at": "zone-boundary point k = (0.5, 0.5, 0)", "distance_to_the_next_conduction_band_eV": 0.59, "hole_mass_mₑ": 1.1, "hole_masses_by_direction_mₑ": {"at 14° from c": 0.77, "along b": 1.4, "at 14° from the normal to the bc plane": 1.6}, "hole_density_of_states_mass_mₑ": 1.1, "effective_density_of_valence_states_at_300_K_per_cm3": 3.1e+19, "valence_top_at": "zone-boundary point k = (0, 0, 0.5)", "distance_to_the_next_valence_band_eV": 1.0}, "ground_state": {"method": "r²SCAN", "program": "dft", "energy_above_hull_meV_per_atom": 0, "magnetic_order": "none"}, "run_times": {"this_property": ["r²SCAN single point with band energies, 3 runs (8 atoms, 96 k-points): from 6 s (bands at 265 k-points) to 10 s (bands at 298 k-points) on 4 vCPUs, summing to 24 s.", "r²SCAN single point with band energies, 2 runs (8 atoms, 96 k-points, bands at 320 k-points): 5 s each on 16 vCPUs (AMD EPYC).", "BoltzTraP2, band interpolation and Boltzmann transport (8 atoms, 2 bands, 694 irreducible k-points): 15 s on 4 vCPUs (AMD EPYC).", "Together these used 5.3 vCPU-minutes."]}}